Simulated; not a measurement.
{"series": "Ga at the grain boundaries of Al (fcc)", "what_changes": "the boundary", "about": "These values are gathered from the members' own records, and the series may have further members that aren't given here. A pair of members is compared in the methods that have both. The methods disagree on it if two put it in opposite orders, each by more than any stated margin, and it's otherwise too close to tell if one is within that margin. Signs are counted likewise. A percentage is null where the mean size is within the margin. Agreement between methods doesn't show that they're right.", "quantities": [{"quantity": "segregation energy, in eV: the guest's lowest form at the boundary less its lowest in the bulk, so negative where it's bound", "methods_and_checks": ["r²SCAN relaxations, from a learned potential's search, with the other methods as single points on those structures, scaled to their own lattices. They're at 0 K, with one guest in a small periodic cell. In our tests on 14 cases in metals, twice the area moved the lowest segregation energy by 0.04 eV on average (6% of the mean size, and at most 0.20 eV), and the change in the work of separation by 0.05 eV on average (5% of the mean size, and at most 0.39 eV). Harder searches on other potentials found a form over 0.05 eV lower, in the bulk or at the boundary, in none of 40 random cases, and on the faces in 1 of 40. This sort missed its lab check, of segregation energies in metals. Differences between guests' enthalpies in one metal were off by 0.43 eV, or 139% of their measured size. The median of three of our higher-energy boundaries stood for a polycrystal. Ours is the lowest site's energy at 0 K, while a measurement is made hot, and averages over many sites."], "members": [{"member": "Σ11 (113)[1-10] symmetric tilt boundary", "r²SCAN": -0.14, "PBEsol": -0.1, "RPBE": -0.1}, {"member": "Σ3 (112)[1-10] symmetric tilt boundary", "r²SCAN": -0.18, "PBEsol": -0.12, "RPBE": -0.13}, {"member": "Σ9 (221)[1-10] symmetric tilt boundary", "r²SCAN": -0.22, "PBEsol": -0.16, "RPBE": -0.15}, {"member": "Σ5 (310)[001] symmetric tilt boundary", "r²SCAN": -0.26, "PBEsol": -0.18, "RPBE": -0.17}, {"member": "Σ7 (321)[-111] symmetric tilt boundary", "r²SCAN": -0.29, "PBEsol": -0.21, "RPBE": -0.19}, {"member": "Σ5 (210)[001] symmetric tilt boundary", "r²SCAN": -0.28, "PBEsol": -0.21, "RPBE": -0.2}], "agreement": {"margin": 0.05, "all methods": {"on_each_member's_sign": {"agree": 6, "disagree": 0}, "on_each_pair's_order": {"agree": 5, "disagree": 0, "too_close_to_tell": 10}}, "PBEsol against r²SCAN": {"on_each_member's_sign": {"agree": 6, "disagree": 0}, "on_each_pair's_order": {"agree": 7, "disagree": 0, "too_close_to_tell": 8}, "mean_difference": 0.065, "mean_absolute_difference_as_percent_of_the_mean_size": 28.5, "mean_absolute_difference_in_changes_between_members_as_percent_of_their_mean_size": 24.8}, "RPBE against r²SCAN": {"on_each_member's_sign": {"agree": 6, "disagree": 0}, "on_each_pair's_order": {"agree": 5, "disagree": 0, "too_close_to_tell": 10}, "mean_difference": 0.0717, "mean_absolute_difference_as_percent_of_the_mean_size": 31.4, "mean_absolute_difference_in_changes_between_members_as_percent_of_their_mean_size": 39.4}}}, {"quantity": "change in the ideal work of separation, in eV for each guest, when the boundary is parted into two free faces, with the guest in its lowest form on or just under either face", "methods_and_checks": ["r²SCAN relaxations, from a learned potential's search, with the other methods as single points on those structures, scaled to their own lattices. They're at 0 K, with one guest in a small periodic cell. In our tests on 14 cases in metals, twice the area moved the lowest segregation energy by 0.04 eV on average (6% of the mean size, and at most 0.20 eV), and the change in the work of separation by 0.05 eV on average (5% of the mean size, and at most 0.39 eV). Harder searches on other potentials found a form over 0.05 eV lower, in the bulk or at the boundary, in none of 40 random cases, and on the faces in 1 of 40. This sort passed its lab check, of the sign of a guest's effect on cohesion in metals. Most of those measurements are loose, and the size of the change is unchecked."], "members": [{"member": "Σ11 (113)[1-10] symmetric tilt boundary", "r²SCAN": -0.32, "PBEsol": -0.27, "RPBE": -0.35}, {"member": "Σ3 (112)[1-10] symmetric tilt boundary", "r²SCAN": -0.27, "PBEsol": -0.26, "RPBE": -0.33}, {"member": "Σ9 (221)[1-10] symmetric tilt boundary", "r²SCAN": -0.2, "PBEsol": -0.19, "RPBE": -0.28}, {"member": "Σ5 (310)[001] symmetric tilt boundary", "r²SCAN": -0.31, "PBEsol": -0.29, "RPBE": -0.39}, {"member": "Σ7 (321)[-111] symmetric tilt boundary", "r²SCAN": -0.26, "PBEsol": -0.23, "RPBE": -0.34}, {"member": "Σ5 (210)[001] symmetric tilt boundary", "r²SCAN": -0.27, "PBEsol": -0.23, "RPBE": -0.33}], "agreement": {"margin": 0.05, "all methods": {"on_each_member's_sign": {"agree": 6, "disagree": 0}, "on_each_pair's_order": {"agree": 2, "disagree": 0, "too_close_to_tell": 13}}, "PBEsol against r²SCAN": {"on_each_member's_sign": {"agree": 6, "disagree": 0}, "on_each_pair's_order": {"agree": 3, "disagree": 0, "too_close_to_tell": 12}, "mean_difference": 0.0267, "mean_absolute_difference_as_percent_of_the_mean_size": 9.8, "mean_absolute_difference_in_changes_between_members_as_percent_of_their_mean_size": null}, "RPBE against r²SCAN": {"on_each_member's_sign": {"agree": 6, "disagree": 0}, "on_each_pair's_order": {"agree": 3, "disagree": 0, "too_close_to_tell": 12}, "mean_difference": -0.065, "mean_absolute_difference_as_percent_of_the_mean_size": 23.9, "mean_absolute_difference_in_changes_between_members_as_percent_of_their_mean_size": null}}}]}